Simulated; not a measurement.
{"property": "how strain changes a point defect's energies", "host": "bixbyite In2O3", "formula": "In2O3", "defect": "F on a site of O paired with Ga on a site of In", "symbol": "F_O–Ga_In", "method": "Plane-wave PAW DFT, in a supercell of 160 sites with one k-point away from Γ, Gaussian smearing of 0.01 eV and no symmetry, at 0 K and without vibrations, dispersion or spin–orbit coupling. Each charge starts from its own lowest site, structure and spin, which a search of many sites, rebonded shapes and random moves had found in r²SCAN and HSE06, without strain and with an older build. HSE06 relaxed the atoms to 0.005 eV/Å without strain, and to 0.01 at each strain of the series. DD-r²SCAN and r²SCAN each moved the atoms again, without strain. Each method has its own lattice and elastic constants, and its cutoff's middle is 510 eV in HSE06, 570 eV in DD-r²SCAN and 570 eV in r²SCAN. DD-r²SCAN is a dielectric-dependent global hybrid on r²SCAN, whose 23.2% of exact exchange is the inverse of r²SCAN's optical permittivity. Each relaxed cell was searched for lower electronic states. A strained one starts from the unstrained structure and magnetic order, so another form may come lower under strain. Dipoles come from the stress less the perfect supercell's, averaged over the defect's own symmetry. Charged formation energies have Kumagai and Oba's correction, with r²SCAN's static permittivity and its slope in the strain. Their dipoles take the band edge's own slope, in place of the program's estimated offset.", "known_error": "Against measurements, and as a share of their mean size, HSE06 missed the volumes of 12 dopants in Si, Ge, GaAs and diamond by 20% on average, the pressure shifts of 16 levels in Si, Ge, GaAs and InP by 19%, and the traceless dipoles of 6 defects in Si and diamond by 26%, with every clear sign right. Most of those levels' shifts are largely the band's own. No other host was checked, and so no oxide or nitride.", "definitions": "Strain and stress are positive in tension. The conventional cell's a lies along x and its b in the plane of x and y, and tensors are listed as xx, yy, zz, yz, xz and xy. The elastic dipole is minus the formation energy's slope in the strain, with the atoms' chemical potentials fixed. The relaxation volume is that energy's slope in the pressure, where 1 Å³ is 6.24 meV/GPa. It's the crystal's change of volume at a fixed number of sites. An atom's listed neighbours are only its nearest, and may leave out bonds that are over about a tenth longer. A charged defect's values depend on where its electrons go, and have the Fermi level tied to the valence band's top unless they name the conduction band. Where a strain splits either edge, dipoles and slopes take its mean, while the series takes the highest valence state and the lowest conduction one. Under biaxial strain the crystal is a film on the named plane with a free face, and under uniaxial stress a bar along the named direction with free sides, both by linear elasticity. Slopes are for the printed orientation under each equivalent plane or direction. The series takes at each sign the one that lowers the energy most, as if the defect could turn. The values hold only for the printed form and its copies under the host's symmetry. Any form on an unlike site or along an unlike bond wasn't strained, though it can lie close in energy and have slopes of the other sign.", "notes": [], "host_crystal": {"space_group": "Ia-3", "a_b_c_Å": {"HSE06": [10.139, 10.139, 10.139], "DD-r²SCAN": [10.079, 10.079, 10.079], "r²SCAN": [10.157, 10.157, 10.157]}, "volume_per_atom_Å3": {"HSE06": 13.03, "DD-r²SCAN": 12.8, "r²SCAN": 13.1}, "bulk_modulus_GPa": {"HSE06": 171, "DD-r²SCAN": 186, "r²SCAN": 169}, "elastic_constants_in_HSE06_GPa": {"C11": 260, "C12": 127, "C44": 67}, "band_gap_eV": {"HSE06": 2.64, "DD-r²SCAN": 3.67, "r²SCAN": 1.67}, "gap_under_pressure_meV_per_GPa": {"HSE06": 37.1, "DD-r²SCAN": 35.6, "r²SCAN": 33.7}, "dipole_to_add_per_unit_charge_for_the_conduction_band_in_HSE06_eV": [6.3, 6.3, 6.3, 0.0, 0.0, 0.0]}, "states": [{"charge": 1, "net_spin_μB": 0, "structure_in_HSE06": {"point_group_within_0.1_Å": "1", "in_words": "One F has 3 In at 2.18 to 2.28 Å, and lies 0.26 Å from a site of O, which in the perfect crystal has 4 neighbours at a mean 2.18 Å. One Ga has 5 O at 1.90 to 2.09 Å, and lies 0.18 Å from a site of In, which in the perfect crystal has 6 neighbours at a mean 2.19 Å.", "nearest_atoms_Å": ["Ga 0.71 0.85 0.74", "F -0.71 -0.85 -0.74", "O 1.69 1.67 2.14", "O -0.43 -0.19 1.97", "O 1.92 -0.53 -0.05", "O -0.81 1.90 -0.05", "O 1.80 2.12 -0.51", "In 1.03 -1.84 -1.59", "In -1.97 0.81 -1.55", "In -1.97 -1.47 1.05"]}, "Bader_charges_and_volumes_in_HSE06": "F -0.82 e and 12.4 Å³; Ga +1.99 e and 8.3 Å³; the perfect host's In +1.97 e and 12.1 Å³; the perfect host's O -1.32 e and 13.6 Å³", "elastic_dipole_eV": {"HSE06": [-6.1, -6.3, -7.0, 0.5, 0.2, -0.5], "DD-r²SCAN": [-6.9, -7.1, -7.7, 0.5, 0.3, -0.3], "r²SCAN": [-6.2, -6.4, -7.0, 0.5, 0.3, -0.4]}, "relaxation_volume_Å3": {"HSE06": -6.1, "DD-r²SCAN": -6.2, "r²SCAN": -6.2}, "relaxation_volume_with_the_Fermi_level_at_the_conduction_band_Å3": {"HSE06": -0.1, "DD-r²SCAN": -0.5, "r²SCAN": -0.8}, "slopes_of_the_formation_energy": {"meV_per_%_of_biaxial_strain": {"(0 0 1)": {"HSE06": 56, "DD-r²SCAN": 61, "r²SCAN": 55}, "(0 1 0)": {"HSE06": 69, "DD-r²SCAN": 75, "r²SCAN": 68}, "(1 0 0)": {"HSE06": 73, "DD-r²SCAN": 79, "r²SCAN": 73}}, "meV_per_%_of_strain_under_uniaxial_stress": {"[1 1 0], [1 0 -1]": {"HSE06": 26, "DD-r²SCAN": 28, "r²SCAN": 26}, "[1 -1 0]": {"HSE06": 13, "DD-r²SCAN": 16, "r²SCAN": 14}, "[1 0 1]": {"HSE06": 20, "DD-r²SCAN": 22, "r²SCAN": 19}, "[0 1 -1]": {"HSE06": 31, "DD-r²SCAN": 34, "r²SCAN": 32}, "[0 1 1]": {"HSE06": 19, "DD-r²SCAN": 21, "r²SCAN": 18}}}}], "agreement_of_the_methods": "Each of the defect's volumes and slopes has 3 methods. Of the 10 that aren't close to zero, they agree on every sign, and their range is a median 9% of the largest size.", "series_in_HSE06": {"hydrostatic_pressure": {"volume_change_%": [-1.5, 0.0, 1.5], "pressure_GPa": [2.66, 0.0, -2.47], "band_gap_eV": [2.734, 2.637, 2.543], "charge_+1": {"change_in_formation_energy_meV": [-99, 0, 93], "the_same_at_the_conduction_band_meV": [-3, 0, -1], "mean_distance_from_F_to_its_3_nearest_In_Å": [2.218, 2.229, 2.241], "mean_distance_from_Ga_to_its_5_nearest_O_Å": [1.983, 1.992, 2.002]}}, "biaxial_strain_on_(0 0 1)_unless_another_is_named": {"strain_%": [-2.0, -1.0, 0.0, 1.0, 2.0], "stress_GPa": [-5.54, -2.7, 0.0, 2.56, 4.99], "volume_change_per_unit_strain": 1.02, "band_gap_eV": [2.72, 2.685, 2.637, 2.558, 2.467], "rise_of_the_valence_top_beyond_its_mean_slope_meV": [38, 15, 0, 13, 33], "charge_+1": {"plane": ["(1 0 0)", "(1 0 0)", null, "(0 0 1)", "(0 0 1)"], "change_in_formation_energy_meV": [-120, -61, 0, 66, 134], "the_same_at_the_conduction_band_meV": [-37, -13, 0, -14, -37], "mean_distance_from_F_to_its_3_nearest_In_Å": [2.219, 2.224, 2.229, 2.238, 2.247], "mean_distance_from_Ga_to_its_5_nearest_O_Å": [1.978, 1.986, 1.992, 1.999, 2.006]}}, "uniaxial_stress_along_[1 1 0]_unless_another_is_named": {"strain_%": [-1.0, 0.0, 1.0], "stress_GPa": [-1.81, 0.0, 1.74], "volume_change_per_unit_strain": 0.35, "band_gap_eV": [2.654, 2.637, 2.612], "rise_of_the_valence_top_beyond_its_mean_slope_meV": [5, 0, 3], "charge_+1": {"direction": ["[0 1 -1]", null, "[1 -1 0]"], "change_in_formation_energy_meV": [-27, 0, 14], "the_same_at_the_conduction_band_meV": [-11, 0, -12], "mean_distance_from_F_to_its_3_nearest_In_Å": [2.225, 2.229, 2.24], "mean_distance_from_Ga_to_its_5_nearest_O_Å": [1.989, 1.992, 1.995]}}}, "run_times": ["HSE06 relaxation and search for lower states of the perfect supercell, in the DFT code (160 atoms): 33 s on one H200.", "HSE06 relaxation and search for lower states, in the DFT code (160 atoms): 33 s on one H100.", "HSE06 relaxations and searches for lower states under strain of the perfect supercell, in the DFT code (160 atoms): 53 s on one H100.", "HSE06 relaxations and searches for lower states under strain of the perfect supercell, in the DFT code, 4 runs (160 atoms): 51 to 116 s each on one H200.", "HSE06 relaxations and searches for lower states under strain, in the DFT code (160 atoms): 211 s on one H100.", "DD-r²SCAN relaxation and search for lower states of the perfect supercell, in the DFT code (160 atoms): 50 s on one H100.", "DD-r²SCAN relaxation and search for lower states, in the DFT code (160 atoms): 51 s on one H100.", "r²SCAN relaxation and search for lower states of the perfect supercell, in the DFT code (160 atoms): 91 s on 16 vCPUs (AMD EPYC).", "r²SCAN relaxation and search for lower states, in the DFT code (160 atoms): 152 s on 16 vCPUs (AMD EPYC 9755)."]}